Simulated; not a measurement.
{"material": "P4/mmm NbRu(111) on P4/nmm TmOI(001)", "family": "metals on semiconductors and insulators", "design": {"substrate": "TmOI", "film": "NbRu", "fit": 1}, "method": "One abrupt interface between two stoichiometric slabs in vacuum, at 0 K, with the film strained to the substrate. Each crystal was relaxed beforehand in r²SCAN+rVV10 in VASP. The learned potential PET-MAD ranked its faces and endings, and with D3 chose the arrangement, and but for a ferromagnet set the film's thinning and inner displacements and each slab's far face, which DFT holds as they are. r²SCAN+rVV10 in our DFT code (PAW, 480 eV, dipole correction) relaxed up to 6 Å on each side of the interface, and the same atoms of each slab alone, for up to three pairs of endings. The values are those of the pair with the highest work of separation less what its two cuts cost in the potential. Band edges are those of the unstrained bulk crystals in HSE06, plus any spin–orbit shift from r²SCAN in VASP, lined up by the atoms' potentials in each slab's middle, and followed to the interface along any field there.", "check_against_measurements": {"summary": "The barriers were compared with published measurements on 249 pairs, whatever face was measured and with a pair's two barriers related by its measured gap, and were 0.45 eV off for electrons and 0.53 for holes (root mean square), with the largest misses on wide gaps. Their differences between two substrates under one metal beat predicting none, though for electrons only narrowly without the gaps of over 5 eV, but those between two metals on one substrate didn't: they were 0.44 eV off against 0.38, though 70% of those measured at 0.2 eV or more had the right sign. The works were compared with those of 62 pairs, mostly from liquid drops on ceramics or glass and then raised by 28% (the median by which the solid metals' calculated surface energies exceed their liquids' measured surface tensions), and were 0.76 J/m² too high on average, most of all on nitrides, SiC and diamond, and their differences were worse than predicting none (1.04 against 0.54 J/m²). The dipole is unchecked. Where two metals' barriers were calculated to differ by 0.65 eV or more, the measured difference was typically a third of that, so a ranking of metals is the calculation's, and may not hold in real contacts. The 25 electron barriers that were calculated at 0.6 eV or less, with 1.5 eV or more for holes, were 0.5 eV too low on average. About a fifth of the library was added after this comparison: most of its magnets, ordered alloys and semimetals, every crystal of over 24 atoms, and those with Pr, Nd or a noble gas. Eleven electron barriers with those metals, seven of them Cr's, were then 0.77 eV off, or 0.43 without Cr on BN, which was 2.2 eV too low. Three more were stopped unfinished.", "properties": {"electron barrier": {"bar": "missed, with an error in a change of substrate of 0.63 eV, against a bar of 0.40 and 1.31 for predicting no change", "least_change_taken_as_resolved": "0.65 eV"}, "hole barrier": {"bar": "missed, with an error in a change of substrate of 0.80 eV, against a bar of 0.40 and 1.71 for predicting no change", "least_change_taken_as_resolved": "0.8 eV"}}, "failed": {"a barrier's change between two metals on one substrate": "an error of 0.44 eV, against a bar of 0.40 and 0.38 for predicting no change", "work of separation": "an error in a change of 1.04 J/m², against a bar of 0.45 and 0.54 for predicting no change"}}, "known_limit": "Against measurements of liquid metals on crystals with a gap, this method's works of separation did worse than predicting no change. They are those of ideal, clean faces, and can be many times the measured ones, above all on diamond, SiC and nitrides. Where our DFT code holds a lanthanide's 4f shell in the core, it uses pslibrary's PAW files with an added f projector. That projector was set by agreement with VASP, so a repeat in VASP isn't wholly independent. Where a line on other endings gives only their values, their warnings weren't printed. Such an ending may have a field, charge in its bands, next to no gap or rearranged atoms, as about half of those in a test of junctions did.", "warnings": ["The 4f electrons of Tm are held in the core, as for a trivalent atom.", "Nothing tests whether the two crystals would react, or whether this interface could be grown. Other faces, endings or oxygen contents can give very different values."], "substrate": {"formula": "TmOI", "space_group": "P4/nmm", "lattice_lengths_A": [3.853, 3.853, 9.14], "face": "(001)", "cells_in_the_ending": 1, "outer_planes_before_relaxing": "I, Tm at 1.9 Å, O₂ at 3.0 Å", "hse06_gap_eV": 4.01, "spin_orbit_coupling_included": true, "bare_ionisation_energy_eV": 6.48, "bare_electron_affinity_eV": 2.47}, "film": {"formula": "NbRu", "space_group": "P4/mmm", "lattice_lengths_A": [3.039, 3.039, 3.399], "face": "(111)", "cells_in_the_ending": 1, "outer_planes_before_relaxing": "Ru, Nb at 0.9 Å, Ru at 1.8 Å, Nb at 2.7 Å", "bare_work_function_eV": 4.42}, "fit": "6 cells of NbRu(111) on 7 of TmOI(001), with [1-10] along [120], in 103.9 Å² and 168 atoms; the film is strained by +1.9% and −1.7% in the plane and +0.0% along its normal", "values": {"electron_barrier_eV": 0.9, "hole_barrier_eV": 3.12, "work_of_separation_J_per_m2": 0.72, "shortest_distance_across_A": 2.72, "interface_dipole_eV": 1.05}, "standard_errors": {"work_of_separation_J_per_m2": 0.08, "electron_barrier_eV": 0.27, "hole_barrier_eV": 0.27, "interface_dipole_eV": 0.32, "shortest_distance_across_A": 0.13}, "definitions": {"electron_barrier_eV": "The substrate's conduction edge less the Fermi level.", "hole_barrier_eV": "The Fermi level less the substrate's valence edge.", "work_of_separation_J_per_m2": "The energy to part the interface into two relaxed slabs, with the film still strained.", "shortest_distance_across_A": "The shortest distance between an atom of the substrate and one of the film.", "interface_dipole_eV": "How far joining raises the film's levels against the substrate's, from where a common vacuum level puts them.", "standard_errors": "Rough allowances for tied endings, a field in a slab or charge in r²SCAN's bands. They aren't statistical, and leave out the method's own error."}, "search": ["the learned potential PET-MAD, with D3's dispersion, relaxed 32 placings of 2 pairs of endings, and has a work of separation of 0.80 J/m² for this one", "TmOI ends, before relaxing and in one cell of its face, in I, Tm at 1.9 Å, O₂ at 3.0 Å", "NbRu ends, before relaxing and in one cell of its face, in Ru, Nb at 0.9 Å, Ru at 1.8 Å, Nb at 2.7 Å", "the potential has no spin, and was given Y in place of Tm"], "other_endings": ["in the same DFT with NbRu ending in Nb, Ru at 0.9 Å, Nb at 1.8 Å, Ru at 2.7 Å, which ranks 0.14 J/m² behind: electron barrier 0.36 eV, hole barrier 3.65 eV, dipole +0.42 eV and work of separation 0.56 J/m²", "another pair of endings ties with the first, in this ranking or in the potential's alone, so its values could have come first"], "bonding": "shortest distance across 2.72 Å (Ru–I, the film's atom first); contacts within 1.17 times their covalent radii and 0.7 Å of both atoms' shortest: Ru–I 6.7 per nm² at 2.72–3.31 Å, Nb–I 3.8 per nm² at 3.07–3.26 Å", "structure": {"cell_A": [[3.853, 7.705, 0.0], [-11.558, 3.853, 0.0], [0.0, 0.0, 43.2]], "symbols": "I Tm O O Tm I I Tm O O Tm I I Tm O O Tm I I Tm O O Tm I I Tm O O Tm I I Tm O O Tm I I Tm O O Tm I I Tm O O Tm I I Tm O O Tm I I Tm O O Tm I I Tm O O Tm I I Tm O O Tm I I Tm O O Tm I I Tm O O Tm I Nb Ru Nb Ru Nb Ru Nb Ru Nb Ru Nb Ru Nb Ru Nb Ru Nb Ru Nb Ru Nb Ru Nb Ru Nb Ru Nb Ru Nb Ru Nb Ru Nb Ru Nb Ru Nb Ru Nb Ru Nb Ru Nb Ru Nb Ru Nb Ru Nb Ru Nb Ru Nb Ru Nb Ru Nb Ru Nb Ru Nb Ru Nb Ru Nb Ru Nb Ru Nb Ru Nb Ru Nb Ru Nb Ru Nb Ru Nb Ru Nb Ru Nb Ru", "substrate_atoms": 84, "positions_from_the_learned_potential_A": [[-5.78, 3.85, 7.05], [-7.7, 5.78, 8.97], [-7.7, 3.85, 10.09], [-5.78, 5.78, 10.09], [-5.78, 3.85, 11.2], [-7.71, 5.78, 13.09], [-5.78, 3.85, 16.33], [-7.71, 5.78, 18.2], [-7.71, 3.85, 19.35], [-5.78, 5.77, 19.34], [-5.78, 3.85, 20.41], [-7.68, 5.74, 22.48], [-5.78, 7.7, 7.05], [-7.7, 9.63, 8.97], [-7.7, 7.7, 10.09], [-5.78, 9.63, 10.09], [-5.78, 7.71, 11.2], [-7.71, 9.63, 13.09], [-5.78, 7.71, 16.33], [-7.71, 9.64, 18.2], [-7.71, 7.7, 19.34], [-5.78, 9.64, 19.32], [-5.77, 7.71, 20.39], [-7.67, 9.6, 22.31], [-1.93, 3.85, 7.05], [-3.85, 5.78, 8.97], [-3.85, 3.85, 10.09], [-1.93, 5.78, 10.09], [-1.93, 3.85, 11.2], [-3.85, 5.78, 13.09], [-1.93, 3.85, 16.33], [-3.85, 5.77, 18.2], [-3.85, 3.85, 19.36], [-1.93, 5.77, 19.36], [-1.93, 3.86, 20.44], [-3.88, 5.77, 22.43], [-1.93, 7.7, 7.05], [-3.85, 9.63, 8.97], [-3.85, 7.7, 10.09], [-1.93, 9.63, 10.09], [-1.93, 7.71, 11.2], [-3.85, 9.63, 13.09], [-1.93, 7.71, 16.33], [-3.85, 9.64, 18.18], [-3.85, 7.7, 19.32], [-5.77, 1.93, 19.33], [-1.93, 7.72, 20.4], [-3.86, 9.6, 22.27], [-9.63, 3.85, 7.05], [0.0, 1.92, 8.97], [-7.7, 11.56, 10.09], [-9.63, 5.78, 10.09], [-9.63, 3.85, 11.2], [0.0, 1.93, 13.09], [-9.63, 3.85, 16.33], [-0.0, 1.93, 18.22], [-0.0, 0.0, 19.36], [-9.63, 5.78, 19.37], [-9.63, 3.85, 20.42], [0.02, 1.92, 22.47], [1.93, 3.85, 7.05], [0.0, 5.78, 8.97], [0.0, 3.85, 10.09], [1.93, 5.78, 10.09], [1.93, 3.85, 11.2], [0.0, 5.78, 13.09], [1.93, 3.85, 16.33], [-0.0, 5.78, 18.21], [0.0, 3.85, 19.37], [1.92, 5.78, 19.36], [-9.62, 7.71, 20.43], [0.02, 5.78, 22.42], [1.93, 7.7, 7.05], [-3.85, 1.92, 8.97], [0.0, 7.7, 10.09], [-1.93, 1.92, 10.09], [1.93, 7.71, 11.2], [-3.85, 1.93, 13.09], [1.93, 7.71, 16.33], [-3.84, 1.93, 18.21], [0.0, 7.71, 19.35], [-1.92, 1.93, 19.37], [1.93, 7.71, 20.43], [-3.9, 1.92, 22.39], [-0.66, 2.43, 36.15], [-9.84, 4.98, 35.34], [1.5, 3.7, 34.71], [-7.7, 6.26, 33.66], [-9.88, 5.0, 32.72], [1.47, 3.71, 31.9], [-7.8, 6.33, 30.9], [-10.02, 5.09, 29.99], [1.27, 3.82, 29.17], [-7.96, 6.42, 28.13], [-10.1, 5.15, 27.26], [1.23, 3.83, 26.49], [-7.92, 6.47, 25.41], [-10.02, 5.04, 24.81], [-5.16, 2.43, 36.15], [-2.78, 1.12, 35.34], [-2.99, 3.7, 34.71], [-0.63, 2.41, 33.66], [-2.81, 1.15, 32.72], [-3.02, 3.71, 31.9], [-0.73, 2.48, 30.9], [-2.96, 1.24, 29.99], [-3.24, 3.82, 29.16], [-0.93, 2.59, 28.1], [-3.04, 1.29, 27.29], [-3.27, 3.86, 26.46], [-0.87, 2.58, 25.38], [-2.96, 1.24, 24.86], [-5.8, 10.13, 36.15], [-3.42, 8.83, 35.34], [-7.49, 3.7, 34.71], [-5.13, 2.41, 33.66], [-3.46, 8.85, 32.72], [-7.52, 3.71, 31.9], [-5.23, 2.48, 30.9], [-3.6, 8.94, 29.99], [-7.73, 3.83, 29.16], [-5.43, 2.6, 28.07], [-3.68, 8.99, 27.31], [-7.76, 3.88, 26.45], [-5.37, 2.56, 25.39], [-3.67, 8.99, 24.87], [1.27, 6.28, 36.15], [-7.91, 8.83, 35.34], [3.43, 7.55, 34.71], [-5.77, 10.11, 33.66], [-7.95, 8.85, 32.72], [3.4, 7.56, 31.9], [-5.87, 10.18, 30.9], [-8.1, 8.94, 29.99], [3.2, 7.69, 29.17], [-6.06, 10.31, 28.06], [-8.18, 8.99, 27.31], [3.14, 7.73, 26.47], [-6.01, 10.25, 25.42], [-8.26, 9.0, 24.87], [-3.23, 6.28, 36.15], [-0.85, 4.98, 35.34], [-1.07, 7.55, 34.71], [1.29, 6.26, 33.66], [-0.89, 5.0, 32.72], [-1.1, 7.56, 31.9], [1.19, 6.33, 30.9], [-1.03, 5.09, 29.99], [-1.29, 7.69, 29.17], [1.02, 6.43, 28.09], [-1.11, 5.14, 27.28], [-1.35, 7.7, 26.48], [1.06, 6.41, 25.39], [-1.18, 5.12, 24.84], [-7.72, 6.28, 36.15], [-5.34, 4.98, 35.34], [-5.56, 7.55, 34.71], [-3.2, 6.26, 33.66], [-5.38, 5.0, 32.72], [-5.59, 7.56, 31.9], [-3.3, 6.33, 30.9], [-5.53, 5.09, 29.99], [-5.78, 7.69, 29.17], [-3.46, 6.42, 28.11], [-5.6, 5.15, 27.24], [-5.83, 7.67, 26.48], [-3.43, 6.45, 25.38], [-5.61, 5.05, 24.78]], "relaxed_positions_A": [[-5.78, 3.85, 7.05], [-7.7, 5.78, 8.97], [-7.7, 3.85, 10.09], [-5.78, 5.78, 10.09], [-5.78, 3.85, 11.2], [-7.71, 5.78, 13.09], [-5.78, 3.85, 16.33], [-7.71, 5.78, 18.21], [-7.7, 3.85, 19.27], [-5.78, 5.77, 19.26], [-5.78, 3.86, 20.33], [-7.69, 5.78, 22.2], [-5.78, 7.7, 7.05], [-7.7, 9.63, 8.97], [-7.7, 7.7, 10.09], [-5.78, 9.63, 10.09], [-5.78, 7.71, 11.2], [-7.71, 9.63, 13.09], [-5.78, 7.71, 16.33], [-7.71, 9.64, 18.21], [-7.71, 7.7, 19.25], [-5.78, 9.64, 19.26], [-5.78, 7.7, 20.31], [-7.7, 9.63, 22.15], [-1.93, 3.85, 7.05], [-3.85, 5.78, 8.97], [-3.85, 3.85, 10.09], [-1.93, 5.78, 10.09], [-1.93, 3.85, 11.2], [-3.85, 5.78, 13.09], [-1.93, 3.85, 16.33], [-3.85, 5.77, 18.21], [-3.85, 3.85, 19.29], [-1.93, 5.77, 19.28], [-1.93, 3.85, 20.35], [-3.89, 5.77, 22.23], [-1.93, 7.7, 7.05], [-3.85, 9.63, 8.97], [-3.85, 7.7, 10.09], [-1.93, 9.63, 10.09], [-1.93, 7.71, 11.2], [-3.85, 9.63, 13.09], [-1.93, 7.71, 16.33], [-3.85, 9.63, 18.21], [-3.85, 7.7, 19.25], [-5.77, 1.93, 19.26], [-1.93, 7.71, 20.32], [-3.85, 9.63, 22.12], [-9.63, 3.85, 7.05], [0.0, 1.92, 8.97], [-7.7, 11.56, 10.09], [-9.63, 5.78, 10.09], [-9.63, 3.85, 11.2], [0.0, 1.93, 13.09], [-9.63, 3.85, 16.33], [0.0, 1.93, 18.22], [-0.0, 0.0, 19.28], [-9.63, 5.78, 19.27], [-9.63, 3.85, 20.33], [0.05, 1.91, 22.26], [1.93, 3.85, 7.05], [0.0, 5.78, 8.97], [0.0, 3.85, 10.09], [1.93, 5.78, 10.09], [1.93, 3.85, 11.2], [0.0, 5.78, 13.09], [1.93, 3.85, 16.33], [-0.0, 5.77, 18.22], [0.0, 3.85, 19.29], [1.92, 5.78, 19.28], [-9.62, 7.7, 20.33], [-0.02, 5.77, 22.23], [1.93, 7.7, 7.05], [-3.85, 1.92, 8.97], [0.0, 7.7, 10.09], [-1.93, 1.92, 10.09], [1.93, 7.71, 11.2], [-3.85, 1.93, 13.09], [1.93, 7.71, 16.33], [-3.85, 1.93, 18.22], [0.0, 7.7, 19.28], [-1.92, 1.93, 19.29], [1.93, 7.71, 20.34], [-3.84, 1.91, 22.2], [-0.49, 2.33, 36.02], [-9.67, 4.88, 35.21], [1.67, 3.6, 34.58], [-7.53, 6.16, 33.53], [-9.71, 4.9, 32.59], [1.64, 3.61, 31.77], [-7.63, 6.23, 30.77], [-9.85, 4.99, 29.86], [1.31, 3.79, 29.0], [-7.98, 6.43, 27.98], [-10.11, 5.19, 27.14], [1.18, 3.88, 26.3], [-7.94, 6.45, 25.18], [-10.07, 5.09, 24.73], [-4.99, 2.33, 36.02], [-2.61, 1.02, 35.21], [-2.82, 3.6, 34.58], [-0.46, 2.31, 33.53], [-2.64, 1.04, 32.59], [-2.85, 3.61, 31.77], [-0.56, 2.37, 30.77], [-2.79, 1.14, 29.86], [-3.19, 3.79, 28.98], [-0.95, 2.61, 27.97], [-3.05, 1.31, 27.17], [-3.28, 3.88, 26.29], [-0.89, 2.6, 25.19], [-2.98, 1.25, 24.74], [-5.63, 10.03, 36.02], [-3.25, 8.73, 35.21], [-7.32, 3.6, 34.58], [-4.96, 2.31, 33.53], [-3.29, 8.75, 32.59], [-7.35, 3.61, 31.77], [-5.06, 2.37, 30.77], [-3.43, 8.84, 29.86], [-7.68, 3.8, 28.97], [-5.47, 2.64, 27.95], [-3.71, 8.99, 27.19], [-7.79, 3.9, 26.27], [-5.39, 2.58, 25.26], [-3.68, 8.98, 24.76], [1.44, 6.18, 36.02], [-7.74, 8.73, 35.21], [3.6, 7.45, 34.58], [-5.6, 10.01, 33.53], [-7.78, 8.75, 32.59], [3.57, 7.46, 31.77], [-5.7, 10.08, 30.77], [-7.93, 8.84, 29.86], [3.25, 7.68, 28.98], [-6.1, 10.34, 27.95], [-8.2, 8.99, 27.18], [3.12, 7.75, 26.3], [-6.03, 10.29, 25.27], [-8.29, 9.0, 24.74], [-3.06, 6.18, 36.02], [-0.68, 4.88, 35.21], [-0.9, 7.45, 34.58], [1.46, 6.16, 33.53], [-0.72, 4.9, 32.59], [-0.93, 7.46, 31.77], [1.36, 6.23, 30.77], [-0.86, 4.99, 29.86], [-1.23, 7.68, 28.99], [1.0, 6.46, 27.97], [-1.11, 5.15, 27.14], [-1.36, 7.73, 26.31], [1.06, 6.44, 25.24], [-1.24, 5.13, 24.71], [-7.55, 6.18, 36.02], [-5.17, 4.88, 35.21], [-5.39, 7.45, 34.58], [-3.03, 6.16, 33.53], [-5.21, 4.9, 32.59], [-5.42, 7.46, 31.77], [-3.13, 6.23, 30.77], [-5.36, 4.99, 29.86], [-5.73, 7.67, 28.99], [-3.47, 6.43, 27.99], [-5.6, 5.18, 27.12], [-5.89, 7.75, 26.3], [-3.43, 6.45, 25.22], [-5.66, 5.11, 24.72]], "largest_force_eV_per_A": 0.054}, "notes_on_the_results": {"warnings": ["In the slab of TmOI, the elements' potentials have shifted from the bulk's by amounts that differ by 0.31 eV, and their mean places its edges."]}, "run_times": ["structure search with the learned potential PET-MAD and D3 (168 atoms): 215 s on 16 vCPUs (AMD EPYC).", "r²SCAN+rVV10 potentials and edges of a bulk crystal in our DFT code (6 atoms): 6 s on 16 vCPUs (AMD EPYC).", "HSE06 band edges of a bulk crystal in our DFT code (6 atoms): 29 s on 16 vCPUs (AMD EPYC).", "r²SCAN+rVV10 relaxation of a slab in our DFT code, 5 runs (84 to 168 atoms): 144 to 1,406 s each on 16 vCPUs (AMD EPYC, Intel Xeon).", "r²SCAN+rVV10 single point of a slab in our DFT code, 2 runs (168 atoms): 389 to 642 s each on 60 vCPUs (AMD EPYC, Intel Xeon).", "r²SCAN+rVV10 single point of a slab in our DFT code, 3 runs (84 atoms): 133 to 236 s each on 16 vCPUs (AMD EPYC, Intel Xeon)."]}